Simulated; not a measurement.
{"formula": "BiSAt", "space_group": "P2_1/m", "property": "band gap", "method": {"name": "HSE06, without phonons or spin–orbit coupling, but for the values that name the coupling", "program": "dft", "known_error": "In our tests on 56 compounds of Tl, Pb or Bi, HSE06 without spin–orbit coupling missed the measured gap by 0.5 eV on average, and was usually too wide."}, "notes": ["HSE06's band edges were sought on its k-mesh, at points where the ground state's bands lie at or near their edges, and where its own levels pointed to a narrower gap. So a place that symmetry doesn't fix is usually taken from those bands, and is only rough.", "The change that spin–orbit coupling makes to the gap is from HSE06 made self-consistent with it.", "The gap with the coupling is the one to compare with measurement.", "In our tests on 16 gaps under 4 eV, HSE06 with the coupling was 0.2 eV narrower than measured on average, and it can be 1 eV narrower in an ionic crystal.", "Coordinates of k are in the reciprocal axes of the conventional cell.", "The remaining notes are on the crystal's structure and ground state.", "Nearly all the compounds of At from which the hull is built are copies of like elements' compounds, so a missing competing phase is likelier than usual.", "Spin–orbit coupling, left out unless a result names it, is strong in At. In our r²SCAN tests it raised four astatides' formation energies by 0.2 eV per At atom, lowered KAtF₄'s by as much, and narrowed the astatides' gaps by up to 0.9 eV.", "The ground state's two gaps alone don't show whether spin–orbit coupling has inverted the bands."], "caution": "Some of these results are doubtful; see the notes after them.", "structure": {"cell": {"a": 7.373, "b": 4.192, "c": 7.06, "beta": 95.75}, "sites": [["Bi", "2e", 0.2211, 0.25, 0.0113], ["S", "2e", 0.9058, 0.25, 0.7892], ["At", "2e", 0.6223, 0.25, 0.2951]], "relaxed_in": "r²SCAN+rVV10", "starting_structure": "a guess, made by putting other elements into another crystal's structure, with its cell estimated from like compounds, by learned potentials and a fit to DFT's volumes"}, "values": {"band_gap_eV": 1.88, "gap_type": "indirect", "valence_top_at": "near k = (0.3, 0.13, 0.18)", "conduction_bottom_at": "zone-boundary point k = (0, 0, 0.5)", "least_direct_gap_eV": 2.01, "least_direct_gap_at": "zone-boundary point k = (0, 0, 0.5)", "band_gap_with_spin_orbit_eV": 0.34, "least_direct_gap_with_spin_orbit_eV": 0.62}, "ground_state": {"method": "r²SCAN+rVV10", "program": "dft", "energy_above_hull_meV_per_atom": 25, "band_gap_eV": 1.59, "band_gap_with_spin_orbit_eV": 0.2, "magnetic_order": "none"}, "notes_on_the_results": {"notes": ["In so narrow a gap the coupling may have inverted the bands, which this calculation doesn't check.", "The remaining notes are on the crystal's structure and ground state.", "The crystal lies 25 meV per atom above another structure of this formula, one built by analogy with a form of BiSI, in space group Pnma."]}, "run_times": {"this_property": ["HSE06 single point with band energies, 2 runs (6 atoms): 12 s (48 k-points, bands at 4 k-points) and 39 s (45 k-points, bands at 6 k-points) on 16 vCPUs.", "HSE06+SOC single point with band energies, 2 runs (6 atoms, 45 k-points): 8.3 min (bands at 7 k-points) and 8.6 min (bands at 3 k-points) on 16 vCPUs (Intel Xeon).", "Together these used 4.7 vCPU-hours."]}}